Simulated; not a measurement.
{"material": "amorphous Sr₄₂Si₃₇Al₂₁ oxynitride with 37% N", "family": "silicate, aluminate and oxynitride glasses", "design": {"Al": 21, "Mg": 0, "Sr": 42, "La": 0, "Y": 0, "Sc": 0, "Ta": 0, "Ti": 0, "nitrogen": 37}, "nominal_atomic_percent": {"Sr": 18.71, "Si": 16.48, "Al": 9.36, "O": 34.93, "N": 20.52}, "method": "One small cell of this glass, which a learned potential quenched from the melt. r²SCAN in the DFT code relaxed the atoms without spin, in a cell whose volume the potential had set, and HSE06 was run on the result. A gap lies between a cell's highest filled and lowest empty levels at Γ, so tail and defect states count. The formation energy is from the elements' crystals and O₂ and N₂ molecules, with no correction. The quench is many orders of magnitude faster than any real melt's, and the glass has no hydrogen or pores, so a deposited film may be denser or lighter. This composition may crystallise, unmix or lose nitrogen when it is really melted.", "check_against_measurements": "None of these values has been checked against measurements.", "atoms_in_the_cell": {"Al": 7, "N": 17, "O": 28, "Si": 14, "Sr": 15}, "shows_crystalline_order": false, "formation_energy_ev_per_atom": -2.36, "r2scan_gap_ev": 2.521, "hse06_gap_ev": 3.339, "relaxation": {"converged": true, "steps": 8, "energy_change_ev": -0.175, "largest_force_left_ev_per_angstrom": 0.03}, "structure_from_the_learned_potential": {"cubic_cell_side_angstrom": 10.599, "positions_angstrom": {"Al": [[1.425, 5.84, 0.256], [0.926, 7.479, 8.086], [2.497, 8.354, 2.482], [4.371, 7.565, 8.05], [3.373, 2.608, 3.801], [10.327, 3.123, 1.887], [4.687, 7.277, 4.694]], "N": [[5.044, 4.034, 5.62], [0.269, 1.467, 1.188], [5.223, 7.982, 6.376], [7.255, 0.269, 10.274], [0.763, 0.263, 3.876], [10.041, 3.362, 3.675], [8.525, 6.297, 7.936], [4.1, 8.546, 3.4], [2.689, 4.106, 7.149], [5.535, 8.964, 8.834], [5.758, 8.731, 0.998], [10.427, 4.052, 8.069], [7.212, 3.762, 3.507], [2.339, 6.932, 1.365], [9.591, 9.037, 2.468], [10.15, 8.793, 8.115], [7.827, 9.043, 7.202]], "O": [[5.811, 0.237, 2.803], [4.705, 1.45, 9.827], [6.975, 5.157, 1.043], [2.402, 3.888, 4.531], [8.007, 8.216, 9.94], [0.43, 4.645, 1.189], [0.44, 6.813, 9.723], [3.65, 1.43, 5.067], [2.063, 9.923, 1.594], [1.291, 8.263, 3.85], [9.029, 5.917, 3.608], [2.13, 4.654, 9.724], [8.669, 3.161, 1.162], [9.808, 9.105, 5.314], [2.619, 8.094, 8.139], [4.629, 3.631, 3.009], [6.708, 8.569, 3.652], [5.63, 0.149, 6.707], [6.987, 2.76, 9.056], [1.736, 2.222, 8.763], [0.374, 6.381, 6.739], [9.634, 0.702, 6.893], [2.58, 1.782, 2.5], [8.842, 4.661, 5.84], [6.237, 2.541, 1.026], [3.313, 6.204, 5.209], [5.762, 6.053, 3.902], [4.824, 6.148, 8.926]], "Si": [[5.554, 9.237, 2.684], [3.358, 4.628, 5.728], [6.317, 1.71, 10.133], [8.816, 4.379, 4.13], [9.763, 5.334, 7.148], [6.601, 9.283, 10.183], [10.573, 9.342, 3.785], [7.2, 3.687, 1.702], [5.636, 4.422, 4.057], [9.422, 9.722, 6.814], [1.557, 3.84, 8.353], [6.082, 9.278, 7.21], [1.306, 0.712, 2.326], [8.603, 7.955, 8.375]], "Sr": [[2.874, 2.696, 0.334], [6.118, 1.401, 4.784], [4.738, 6.276, 0.71], [7.868, 7.295, 5.299], [9.563, 1.715, 9.118], [8.263, 0.555, 2.04], [0.062, 9.006, 0.283], [7.872, 7.329, 2.012], [3.634, 9.835, 10.212], [6.338, 4.777, 7.771], [9.107, 5.112, 10.152], [2.888, 9.747, 5.341], [4.051, 2.007, 7.474], [0.521, 2.264, 5.571], [1.022, 5.77, 3.62]]}}, "structure_relaxed_by_dft": {"cubic_cell_side_angstrom": 10.599, "positions_angstrom": {"Al": [[1.444, 5.854, 0.247], [0.916, 7.435, 8.069], [2.515, 8.346, 2.507], [4.342, 7.523, 8.078], [3.389, 2.641, 3.796], [10.345, 3.136, 1.899], [4.681, 7.248, 4.697]], "N": [[5.046, 4.066, 5.613], [0.3, 1.469, 1.227], [5.233, 7.886, 6.406], [7.252, 0.29, 10.26], [0.798, 0.264, 3.934], [10.051, 3.374, 3.689], [8.506, 6.29, 7.941], [4.14, 8.547, 3.398], [2.678, 4.145, 7.143], [5.529, 8.961, 8.84], [5.819, 8.727, 1.014], [10.4, 4.046, 8.072], [7.214, 3.769, 3.497], [2.348, 6.994, 1.317], [9.658, 9.076, 2.42], [10.151, 8.763, 8.068], [7.808, 9.046, 7.198]], "O": [[5.854, 0.228, 2.856], [4.644, 1.387, 9.895], [7.012, 5.151, 1.021], [2.398, 3.896, 4.53], [8.021, 8.231, 9.911], [0.451, 4.673, 1.222], [0.417, 6.792, 9.716], [3.682, 1.482, 5.075], [2.07, 9.938, 1.634], [1.315, 8.275, 3.869], [9.023, 5.919, 3.599], [2.088, 4.63, 9.724], [8.702, 3.177, 1.147], [9.772, 9.097, 5.276], [2.601, 8.071, 8.139], [4.615, 3.692, 2.988], [6.782, 8.552, 3.637], [5.526, 0.055, 6.638], [6.821, 2.736, 9.002], [1.72, 2.22, 8.69], [0.344, 6.353, 6.714], [9.614, 0.689, 6.859], [2.587, 1.791, 2.525], [8.804, 4.672, 5.832], [6.273, 2.533, 1.022], [3.297, 6.207, 5.177], [5.765, 6.061, 3.862], [4.788, 6.159, 9.035]], "Si": [[5.61, 9.229, 2.714], [3.351, 4.645, 5.718], [6.253, 1.695, 10.148], [8.816, 4.386, 4.122], [9.732, 5.323, 7.14], [6.628, 9.283, 10.173], [10.595, 9.345, 3.784], [7.225, 3.689, 1.684], [5.644, 4.439, 4.044], [9.41, 9.702, 6.78], [1.542, 3.845, 8.335], [6.048, 9.233, 7.203], [1.327, 0.717, 2.377], [8.605, 7.954, 8.347]], "Sr": [[2.717, 2.634, 0.307], [6.122, 1.413, 4.821], [4.768, 6.256, 0.835], [7.863, 7.282, 5.288], [9.421, 1.727, 9.042], [8.295, 0.577, 2.041], [0.147, 9.035, 0.281], [7.952, 7.348, 1.979], [3.685, 9.736, 10.325], [6.27, 4.865, 7.798], [9.127, 5.137, 10.162], [2.974, 9.804, 5.303], [4.098, 2.042, 7.496], [0.555, 2.264, 5.56], [1.02, 5.788, 3.655]]}}, "run_times": ["a learned potential's quench at 7 K/ps in LAMMPS, 4 melts to a run, 4 runs (399 to 402 atoms): 4,358 to 4,685 s each on 4 vCPUs (AMD EPYC).", "a learned potential's quench of 6 small cells in LAMMPS (81 atoms): 275 s on 4 vCPUs (AMD EPYC).", "r²SCAN relaxation, 6 runs (78 to 81 atoms): 32 to 130 s each on 16 vCPUs (AMD EPYC).", "r²SCAN single point, 6 runs (78 to 81 atoms): 7 to 10 s each on 16 vCPUs (AMD EPYC, Intel Xeon).", "HSE06 single point, 6 runs (78 to 81 atoms): 16 to 53 s each on 16 vCPUs (AMD EPYC, Intel Xeon)."]}